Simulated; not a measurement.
{"material": "amorphous Sb₂₅Ge₂₂Se₃₂.₃Te₂₀.₇", "family": "chalcogenide glasses", "design": {"Ge": 22, "As": 0, "Sb": 25, "Si": 0, "Ga": 0, "chalcogens": {"Se": 61, "Te": 39}}, "nominal_atomic_percent": {"Sb": 25, "Ge": 22, "Se": 32.33, "Te": 20.67}, "method": "One small cell of this glass, which a learned potential quenched from the melt. r²SCAN-D3 in the DFT code relaxed the atoms without spin, in a cell whose volume the potential had set, and HSE06 was run on the result. A gap lies between a cell's highest filled and lowest empty levels at Γ. The gap without tail states leaves about four orbitals per hundred atoms out of each band. The formation energy is from the elements' crystals, with no correction. The quench is many orders of magnitude faster than any real melt's, and the glass has no hydrogen or pores, so a deposited film may be denser or lighter. This composition may crystallise or unmix when it is really melted. In tests r²SCAN-D3 lowered the potential's resting cells by 20 to 75 meV/atom, so the potential's structures are approximate.", "check_against_measurements": "None of these values has been checked against measurements.", "atoms_in_the_cell": {"Ge": 18, "Sb": 20, "Se": 26, "Te": 17}, "shows_crystalline_order": false, "formation_energy_ev_per_atom": -0.078, "r2scan_gap_ev": 0.664, "r2scan_gap_without_tail_states_ev": 1.172, "hse06_gap_ev": 0.939, "hse06_gap_without_tail_states_ev": 1.486, "relaxation": {"converged": true, "steps": 12, "energy_change_ev": -2.797, "largest_force_left_ev_per_angstrom": 0.041}, "structure_from_the_learned_potential": {"cubic_cell_side_angstrom": 13.605, "positions_angstrom": {"Ge": [[3.263, 5.131, 10.662], [6.093, 9.338, 3.672], [8.848, 1.284, 8.617], [2.532, 2.582, 7.859], [12.903, 8.34, 5.359], [6.367, 5.926, 8.683], [1.267, 13.59, 13.283], [3.125, 11.011, 8.949], [10.15, 2.112, 2.856], [9.782, 8.465, 12.288], [9.31, 7.349, 5.775], [13.175, 1.374, 2.5], [4.524, 10.697, 6.887], [7.913, 11.77, 10.61], [10.949, 10.87, 4.308], [6.037, 6.366, 13.059], [0.787, 10.342, 6.034], [0.829, 4.407, 8.523]], "Sb": [[7.983, 12.301, 2.571], [10.87, 11.808, 11.022], [9.027, 6.318, 1.889], [6.33, 12.669, 6.373], [6.375, 2.542, 11.472], [1.058, 7.15, 0.198], [1.408, 13.397, 3.682], [12.373, 7.002, 10.37], [3.883, 13.362, 12.44], [8.606, 3.402, 6.834], [11.837, 6.303, 2.729], [10.086, 0.563, 12.693], [6.851, 2.345, 0.763], [2.425, 8.862, 2.187], [4.953, 2.574, 4.685], [12.732, 1.48, 9.118], [7.178, 8.929, 13.013], [3.204, 3.651, 0.932], [3.258, 6.085, 6.055], [3.664, 9.107, 10.785]], "Se": [[0.803, 4.709, 10.929], [3.342, 13.215, 9.855], [4.251, 0.588, 6.187], [0.812, 10.572, 8.404], [12.269, 8.991, 3.052], [9.303, 2.26, 10.768], [11.533, 6.127, 5.324], [3.678, 2.935, 11.998], [11.138, 0.045, 2.096], [6.995, 5.094, 11.19], [6.135, 3.672, 7.568], [10.972, 6.405, 12.518], [0.356, 2.135, 0.336], [4.827, 7.795, 2.371], [2.947, 10.63, 5.048], [12.171, 3.82, 7.957], [13.061, 12.222, 5.246], [5.526, 11.653, 3.213], [3.526, 6.562, 12.759], [12.118, 3.125, 3.773], [2.534, 3.58, 5.485], [0.853, 0.923, 7.289], [10.968, 9.618, 6.436], [5.749, 4.697, 1.35], [6.878, 13.449, 8.973], [1.34, 6.614, 7.744]], "Te": [[7.78, 5.561, 4.246], [8.496, 9.361, 2.585], [9.52, 3.487, 0.665], [9.116, 6.073, 8.232], [0.534, 8.878, 11.639], [6.574, 9.341, 10.183], [8.176, 1.451, 4.457], [10.803, 13.281, 8.003], [0.708, 11.783, 1.499], [11.089, 10.393, 13.51], [3.995, 1.179, 2.161], [1.518, 6.727, 3.903], [5.992, 8.603, 6.225], [10.243, 8.994, 9.718], [3.971, 10.589, 13.143], [0.105, 12.705, 11.111], [7.563, 12.851, 13.216]]}}, "structure_relaxed_by_dft": {"cubic_cell_side_angstrom": 13.605, "positions_angstrom": {"Ge": [[3.433, 5.116, 10.92], [5.972, 9.269, 3.79], [8.952, 1.56, 8.694], [2.834, 2.746, 7.977], [12.802, 8.113, 5.477], [6.47, 6.002, 8.993], [1.28, 13.486, 13.291], [3.013, 10.804, 8.961], [10.184, 2.081, 2.865], [9.812, 8.702, 12.138], [9.072, 7.383, 5.732], [13.211, 1.298, 2.57], [4.376, 10.714, 6.847], [7.987, 11.955, 10.243], [10.96, 10.893, 4.223], [6.271, 6.623, 13.369], [0.579, 10.305, 5.956], [1.147, 4.606, 8.301]], "Sb": [[8.495, 12.231, 3.301], [11.076, 12.023, 11.039], [8.484, 6.301, 1.973], [6.316, 12.547, 6.153], [6.563, 2.605, 11.663], [0.9, 7.001, 0.066], [1.408, 13.336, 3.837], [12.368, 7.173, 10.264], [3.914, 13.012, 12.363], [8.64, 3.625, 6.942], [11.443, 6.228, 2.594], [9.954, 0.522, 12.667], [6.897, 2.223, 0.938], [1.866, 8.501, 2.402], [4.946, 2.455, 4.5], [12.778, 2.006, 9.14], [7.255, 9.212, 12.766], [3.14, 3.564, 0.928], [3.398, 5.925, 5.435], [3.629, 8.836, 10.66]], "Se": [[0.983, 4.836, 10.716], [3.647, 12.971, 9.798], [4.312, 0.554, 6.152], [0.721, 10.613, 8.346], [12.375, 8.721, 2.967], [9.485, 2.444, 10.899], [10.974, 5.844, 5.085], [3.796, 2.766, 12.077], [11.205, 0.02, 2.111], [7.192, 5.271, 11.476], [6.146, 3.838, 7.706], [10.949, 6.526, 12.355], [0.317, 2.02, 0.349], [4.625, 7.982, 2.347], [2.828, 10.576, 5.035], [12.462, 4.205, 7.677], [12.935, 12.364, 5.23], [5.755, 11.704, 3.521], [3.424, 6.352, 13.138], [12.145, 3.078, 3.807], [2.559, 3.392, 5.487], [1.09, 1.057, 7.667], [10.937, 9.627, 6.307], [5.534, 4.298, 1.732], [6.942, 0.166, 8.873], [2.064, 6.724, 7.517]], "Te": [[7.35, 5.487, 4.362], [8.367, 9.159, 2.768], [9.431, 3.562, 0.8], [9.168, 6.073, 8.323], [0.575, 8.939, 11.634], [6.571, 9.487, 10.01], [8.1, 1.375, 4.339], [10.985, 0.125, 7.954], [0.718, 11.768, 1.583], [11.095, 10.564, 13.487], [3.865, 1.04, 2.191], [1.321, 5.961, 3.523], [5.823, 8.566, 6.385], [10.339, 9.127, 9.607], [3.774, 10.281, 13.04], [0.191, 12.89, 11.061], [7.333, 12.95, 12.679]]}}, "run_times": ["a learned potential's quench at 0.5 K/ps in LAMMPS, 4 melts to a run, 4 runs (399 to 401 atoms): 5,613 to 5,815 s each on 4 vCPUs (AMD EPYC).", "a learned potential's quench of 6 small cells in LAMMPS (81 atoms): 195 s on 4 vCPUs (AMD EPYC).", "r²SCAN-D3 relaxation, 6 runs (79 to 81 atoms): 206 to 499 s each on 16 vCPUs (Intel Xeon).", "r²SCAN-D3 single point, 6 runs (79 to 81 atoms): 14 to 32 s each on 16 vCPUs (Intel Xeon).", "HSE06 single point, 6 runs (79 to 81 atoms): 47 to 72 s each on 16 vCPUs (Intel Xeon)."]}